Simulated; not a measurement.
{"property": "how strain changes a point defect's energies", "host": "α-quartz", "formula": "SiO2", "defect": "C on a site of O paired with an interstitial Na", "symbol": "C_O–Na_i", "method": "Plane-wave PAW DFT, in a supercell of 144 sites with one k-point away from Γ, Gaussian smearing of 0.01 eV and no symmetry, at 0 K and without vibrations, dispersion or spin–orbit coupling. Each charge starts from its own lowest site, structure and spin, which a search of many sites, rebonded shapes and random moves had found in r²SCAN and HSE06, without strain and with an older build. HSE06 relaxed the atoms to 0.005 eV/Å without strain, and to 0.01 at each strain of the series. DD-r²SCAN, r²SCAN and HSEsol each moved the atoms again, without strain. Each method has its own lattice and elastic constants, and its cutoff's middle is 510 eV in HSE06, 570 eV in DD-r²SCAN, 570 eV in r²SCAN and 570 eV in HSEsol. DD-r²SCAN is a dielectric-dependent global hybrid on r²SCAN, whose 41.7% of exact exchange is the inverse of r²SCAN's optical permittivity. G₀W₀ gives only the slope of the host's gap, on r²SCAN's orbitals and lattice and among 4×4×2 k-points, and warned that its gap or screening isn't converged. Each relaxed cell was searched for lower electronic states, with an open shell's net spin held. A strained one starts from the unstrained structure and magnetic order, so another form may come lower under strain. Dipoles come from the stress less the perfect supercell's, averaged over the defect's own symmetry. Charged formation energies have Kumagai and Oba's correction, with r²SCAN's static permittivity and its slope in the strain. Their dipoles take the band edge's own slope, in place of the program's estimated offset.", "known_error": "Against measurements, and as a share of their mean size, HSE06 missed the volumes of 12 dopants in Si, Ge, GaAs and diamond by 20% on average, the pressure shifts of 16 levels in Si, Ge, GaAs and InP by 19%, and the traceless dipoles of 6 defects in Si and diamond by 26%, with every clear sign right. Most of those levels' shifts are largely the band's own. No other host was checked, and so no oxide or nitride.", "definitions": "Strain and stress are positive in tension. The conventional cell's a lies along x and its b in the plane of x and y, and tensors are listed as xx, yy, zz, yz, xz and xy. The elastic dipole is minus the formation energy's slope in the strain, with the atoms' chemical potentials fixed. The relaxation volume is that energy's slope in the pressure, where 1 Å³ is 6.24 meV/GPa. It's the crystal's change of volume at a fixed number of sites. An atom's listed neighbours are only its nearest, and may leave out bonds that are over about a tenth longer. A charged defect's values depend on where its electrons go, and have the Fermi level tied to the valence band's top unless they name the conduction band. Where a strain splits either edge, dipoles and slopes take its mean, while the series takes the highest valence state and the lowest conduction one. Under biaxial strain the crystal is a film on the named plane with a free face, and under uniaxial stress a bar along the named direction with free sides, both by linear elasticity. Slopes are for the printed orientation under each equivalent plane or direction. The series takes at each sign the one that lowers the energy most, as if the defect could turn. Each charge is oriented and turned by itself, so the difference of two charges' printed slopes needn't be a level's. The values hold only for the printed form and its copies under the host's symmetry. Any form on an unlike site or along an unlike bond wasn't strained, though it can lie close in energy and have slopes of the other sign.", "notes": ["In this host relaxation volumes, and the slopes that follow from them, can depend on the supercell's size. In r²SCAN a larger supercell changed 5 of 14 tested states' relaxation volumes in this host by 12 to 26%.", "A charged state's volume from the pressure series' energies is rough in this host. A level that involves a strongly relaxed state can depend on the cell. ", "By the search it can also take the charge +1, +2 and +3, at which it wasn't strained.", "All the methods share a supercell and k-point that needn't have the host's symmetry. Where an unpaired electron has nearly equal orbitals to choose from, that can pick one or turn the dipole.", "r²SCAN has no value for the charge 0, since an atom moved 0.41 Å from HSE06's structure.", "At a biaxial strain of +2% in HSE06, the charge 0 may have changed its form, as an atom moved 0.87 Å and its energy is 28 meV lower than the stresses account for.", "In HSE06 a first series tipped the charge -1 into a form that is 0.02 eV lower even without strain, and all its values are for that form.", "The series has no value for the charge -1 at a biaxial strain of +2%, since the whole supercell distorted, so the strained host may not be stable around it."], "host_crystal": {"space_group": "P3_221", "a_b_c_Å": {"HSE06": [4.982, 4.982, 5.467], "DD-r²SCAN": [4.904, 4.904, 5.392], "r²SCAN": [4.919, 4.919, 5.416], "HSEsol": [4.932, 4.932, 5.418]}, "volume_per_atom_Å3": {"HSE06": 13.06, "DD-r²SCAN": 12.48, "r²SCAN": 12.61, "HSEsol": 12.68}, "bulk_modulus_GPa": {"HSE06": 32, "DD-r²SCAN": 36, "r²SCAN": 38, "HSEsol": 31}, "elastic_constants_in_HSE06_GPa": {"C11": 87, "C12": -3, "C13": 7, "C14": 20, "C24": -20, "C33": 94, "C44": 55, "C56": 20, "C66": 45}, "band_gap_eV": {"HSE06": 7.7, "DD-r²SCAN": 10.63, "r²SCAN": 6.61, "HSEsol": 7.73}, "gap_under_pressure_meV_per_GPa": {"HSE06": 105.0, "DD-r²SCAN": 129.0, "r²SCAN": 93.1, "HSEsol": 104.0, "G₀W₀": 77.2}, "dipole_to_add_per_unit_charge_for_the_conduction_band_in_HSE06_eV": [3.5, 3.5, 3.0, 0.0, 0.0, 0.0]}, "states": [{"charge": 0, "net_spin_μB": 1, "structure_in_HSE06": {"point_group_within_0.04_Å": "1", "in_words": "One C has 3 Si at 1.83 to 1.85 Å, and lies 0.44 Å from a site of O, which in the perfect crystal has 2 neighbours at a mean 1.61 Å. One Na lies between the sites, with 4 O at 2.07 to 2.31 Å and 2 Si at 2.93 to 2.96 Å. One Si lies between the sites, with 3 O at 1.60 to 1.65 Å and 1 C at 1.85 Å. A site of Si, which in the perfect crystal has 4 neighbours at a mean 1.61 Å, is empty, with 4 O at 1.72 to 1.81 Å from its middle. The host's other largest moves are O by 0.44 Å, O by 0.43 Å, O by 0.41 Å and O by 0.35 Å. The largest moments, in μB, are 0.65 on C.", "nearest_atoms_Å": ["C -0.08 -1.93 -1.39", "Si 0.25 -0.61 -0.13", "Na -0.66 2.37 0.82", "O -0.13 -1.14 1.33", "O 1.76 -0.07 -0.17", "O -0.74 0.64 -0.55", "O 0.69 1.56 2.16", "Si 0.41 -3.63 -0.91", "Si -1.08 -1.50 -2.86", "O -2.58 3.45 1.49", "O -0.75 4.57 0.11", "O -2.24 -0.45 -2.39", "Si -2.17 4.88 0.84", "Si 1.57 2.69 2.73"]}, "Bader_charges_and_volumes_in_HSE06": "C -2.22 e and 20.5 Å³; Na +0.88 e and 8.8 Å³; Si +3.25 e and 3.1 Å³; the perfect host's O -1.68 e and 18.2 Å³; the perfect host's Si +3.35 e and 2.7 Å³", "elastic_dipole_eV": {"HSE06": [5.4, 4.6, 4.0, -2.4, 3.0, 0.6], "DD-r²SCAN": [6.3, 4.9, 5.1, -2.0, 3.3, -0.6], "HSEsol": [5.9, 4.1, 4.5, -1.9, 3.0, -0.2]}, "relaxation_volume_Å3": {"HSE06": 23.6, "DD-r²SCAN": 24.3, "HSEsol": 25.2}, "slopes_of_the_formation_energy": {"meV_per_%_of_biaxial_strain": {"(0 0 1)": {"HSE06": -94, "DD-r²SCAN": -103, "HSEsol": -95}}, "meV_per_%_of_strain_under_uniaxial_stress": {"[1 0 0]": {"HSE06": -58, "DD-r²SCAN": -61, "HSEsol": -60}, "[1 1 0]": {"HSE06": -35, "DD-r²SCAN": -18, "HSEsol": -20}, "[0 1 0]": {"HSE06": -43, "DD-r²SCAN": -54, "HSEsol": -45}}}}, {"charge": -1, "net_spin_μB": 0, "structure_in_HSE06": {"point_group_within_0.1_Å": "1", "in_words": "One Na lies between the sites, with 4 O at 2.08 to 2.37 Å and 3 Si at 2.97 to 3.10 Å. One C has 3 Si at 1.75 to 1.77 Å, and lies 0.42 Å from a site of O, which in the perfect crystal has 2 neighbours at a mean 1.61 Å. One O has 2 Si at 1.62 to 1.67 Å and 1 Na at 2.16 Å, and lies 0.44 Å from a site of O, which in the perfect crystal has 2 neighbours at a mean 1.61 Å. A site of Si, which in the perfect crystal has 4 neighbours at a mean 1.61 Å, is empty, with 4 O at 1.72 to 1.86 Å from its middle. In all, the count of empty sites is 1, and that of guests and atoms off their own sites 4. The host's other largest moves are O by 0.45 Å, O by 0.38 Å, O by 0.34 Å and O by 0.30 Å.", "nearest_atoms_Å": ["C -0.01 -2.06 -1.19", "Si 0.33 -0.80 0.00", "O -0.65 0.51 -0.35", "Na -0.47 2.28 0.88", "O 0.05 -1.21 1.55", "Si -2.13 0.47 -1.00", "O 1.82 -0.13 0.06", "Si 0.45 -3.69 -0.75", "Si -0.94 -1.63 -2.62", "O 0.63 1.55 2.49", "O -0.65 4.50 0.30", "O -2.42 3.34 1.70", "O -2.13 -0.50 -2.28", "Si 1.62 2.63 2.96", "Si -2.05 4.79 1.07"]}, "Bader_charges_and_volumes_in_HSE06": "Na +0.88 e and 8.8 Å³; C -2.88 e and 22.9 Å³; O -1.69 e and 15.8 Å³", "elastic_dipole_eV": {"HSE06": [4.6, 5.1, 4.5, -2.6, 3.6, 0.6], "DD-r²SCAN": [5.5, 6.1, 5.8, -2.4, 3.8, -0.5], "r²SCAN": [5.9, 6.6, 6.4, -1.9, 3.8, -0.8], "HSEsol": [5.1, 5.2, 5.3, -2.1, 3.6, -0.2]}, "relaxation_volume_Å3": {"HSE06": 23.8, "DD-r²SCAN": 26.0, "r²SCAN": 26.5, "HSEsol": 26.8}, "relaxation_volume_with_the_Fermi_level_at_the_conduction_band_Å3": {"HSE06": 6.9, "DD-r²SCAN": 5.3, "r²SCAN": 11.6, "HSEsol": 10.1}, "slopes_of_the_formation_energy": {"meV_per_%_of_biaxial_strain": {"(0 0 1)": {"HSE06": -90, "DD-r²SCAN": -107, "r²SCAN": -110, "HSEsol": -96}}, "meV_per_%_of_strain_under_uniaxial_stress": {"[1 0 0]": {"HSE06": -50, "DD-r²SCAN": -52, "r²SCAN": -49, "HSEsol": -51}, "[1 1 0]": {"HSE06": -33, "DD-r²SCAN": -24, "r²SCAN": -24, "HSEsol": -24}, "[0 1 0]": {"HSE06": -46, "DD-r²SCAN": -61, "r²SCAN": -65, "HSEsol": -54}}}}], "levels": [{"transition": "(0/-1)", "above_the_valence_band_eV": {"HSE06": 4.33, "DD-r²SCAN": 6.23, "HSEsol": 4.29}, "growth_of_its_distance_from_the_valence_band_meV_per_GPa": {"HSE06": 1, "DD-r²SCAN": 10, "HSEsol": 10}, "growth_of_its_distance_from_the_conduction_band_meV_per_GPa": {"HSE06": 104, "DD-r²SCAN": 119, "HSEsol": 94}}], "agreement_of_the_methods": "Each of the defect's volumes and slopes has 3 to 4 methods. Of the 13 that aren't close to zero, they agree on every sign, and their range is a median 20% of the largest size. They agree on the order of the charges' volumes.", "series_in_HSE06": {"hydrostatic_pressure": {"volume_change_%": [-1.5, 0.0, 1.5], "pressure_GPa": [0.52, 0.0, -0.45], "band_gap_eV": [7.754, 7.702, 7.649], "charge_0": {"change_in_formation_energy_meV": [74, 0, -67], "mean_distance_from_C_to_its_3_nearest_Si_Å": [1.835, 1.839, 1.842], "mean_distance_from_Na_to_its_4_nearest_O_Å": [2.218, 2.221, 2.23]}, "charge_-1": {"change_in_formation_energy_meV": [76, 0, -69], "mean_distance_from_Na_to_its_3_nearest_O_Å": [2.174, 2.183, 2.191], "mean_distance_from_C_to_its_3_nearest_Si_Å": [1.756, 1.759, 1.762]}, "(0/-1)_above_the_valence_band_eV": [4.331, 4.329, 4.327]}, "biaxial_strain_on_(0 0 1)": {"strain_%": [-2.0, -1.0, 0.0, 1.0, 2.0], "stress_GPa": [-1.82, -0.88, 0.0, 0.78, 1.53], "volume_change_per_unit_strain": 1.85, "band_gap_eV": [7.834, 7.768, 7.702, 7.633, 7.55], "rise_of_the_valence_top_beyond_its_mean_slope_meV": [-1, -1, 0, 4, 21], "charge_0": {"change_in_formation_energy_meV": [192, 94, 0, -94, -253], "mean_distance_from_C_to_its_3_nearest_Si_Å": [1.831, 1.835, 1.839, 1.842, 1.849], "mean_distance_from_Na_to_its_4_nearest_O_Å": [2.215, 2.216, 2.221, 2.231, 2.32]}, "charge_-1": {"change_in_formation_energy_meV": [191, 92, 0, -90, null], "mean_distance_from_Na_to_its_3_nearest_O_Å": [2.173, 2.176, 2.183, 2.189, null], "mean_distance_from_C_to_its_3_nearest_Si_Å": [1.752, 1.756, 1.759, 1.763, null]}, "(0/-1)_above_the_valence_band_eV": [4.327, 4.327, 4.329, 4.333, null]}, "uniaxial_stress_along_[1 0 0]_unless_another_is_named": {"strain_%": [-1.0, 0.0, 1.0], "stress_GPa": [-0.8, 0.0, 0.8], "volume_change_per_unit_strain": 0.89, "band_gap_eV": [7.733, 7.702, 7.657], "rise_of_the_valence_top_beyond_its_mean_slope_meV": [0, 0, 13], "charge_0": {"direction": ["[1 1 0]", null, "[1 0 0]"], "change_in_formation_energy_meV": [27, 0, -59], "mean_distance_from_C_to_its_3_nearest_Si_Å": [1.837, 1.839, 1.839], "mean_distance_from_Na_to_its_4_nearest_O_Å": [2.227, 2.221, 2.236]}, "charge_-1": {"direction": ["[1 1 0]", null, "[1 0 0]"], "change_in_formation_energy_meV": [26, 0, -62], "mean_distance_from_Na_to_its_3_nearest_O_Å": [2.187, 2.183, 2.19], "mean_distance_from_C_to_its_3_nearest_Si_Å": [1.758, 1.759, 1.759]}, "(0/-1)_above_the_valence_band_eV": [4.329, 4.329, 4.327]}}, "run_times": ["HSE06 relaxation and search for lower states of the perfect supercell, in the DFT code (144 atoms): 24 s on one H200.", "HSE06 relaxation and search for lower states, in the DFT code, 4 runs (145 atoms): 25 to 37 s each on one H100.", "HSE06 relaxations and searches for lower states under strain of the perfect supercell, in the DFT code, 2 runs (144 atoms): 36 to 37 s each on one H100.", "HSE06 relaxations and searches for lower states under strain of the perfect supercell, in the DFT code, 3 runs (144 atoms): 38 to 68 s each on one H200.", "HSE06 relaxations and searches for lower states under strain, in the DFT code, 3 runs (145 atoms): 158 to 186 s each on one H100.", "DD-r²SCAN relaxation and search for lower states of the perfect supercell, in the DFT code (144 atoms): 47 s on one H200.", "DD-r²SCAN relaxation and search for lower states, in the DFT code, 2 runs (145 atoms): 55 s each on one H100.", "r²SCAN relaxation and search for lower states of the perfect supercell, in the DFT code (144 atoms): 97 s on 8 vCPUs (AMD EPYC).", "r²SCAN relaxation and search for lower states, in the DFT code, 2 runs (145 atoms): 129 to 277 s each on 8 vCPUs (AMD EPYC 9755).", "HSEsol relaxation and search for lower states of the perfect supercell, in the DFT code (144 atoms): 46 s on one H200.", "HSEsol relaxation and search for lower states, in the DFT code, 2 runs (145 atoms): 37 s each on one H100."]}